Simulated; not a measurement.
{"step": "CNH2* → CNH* + H*", "face": "Rh(111)", "method": "r²SCAN+rVV10 single points in two plane-wave PAW programs, our DFT code and VASP 6.6.1 (at 600 eV, mostly on its GW or hard potentials, with real-space projectors and from a rough start in RPBE), on a saddle and the minima on its two sides, as rev-vdW-DF2 made them from a learned potential's path. They share the slab of 64 atoms, the k-mesh and the smearing. Both values are without spin, so that they can be compared. rev-vdW-DF2 found no moment at the saddle, though r²SCAN may have a lower, magnetic state. The minima needn't be the lowest states of the reactants and products, and a star marks what is adsorbed. This tests the programs, and says nothing of the functional's own error.", "bonded": {"before": "C to 3 Rh", "top": "C to 3 Rh; N to 1 Rh; H to 1 Rh", "after": "C to 3 Rh; H to 3 Rh"}, "top_above_the_minimum_before_it_eV": {"our DFT code": 1.39, "VASP": 1.386, "difference": "0.004 eV, 0.3% of their mean size"}, "top_above_the_minimum_after_it_eV": {"our DFT code": 1.003, "VASP": 1.003, "difference": "0.000 eV, 0.0% of their mean size"}, "run_times": ["r²SCAN+rVV10 single point on a slab in our DFT code, with a search for lower electronic states, 3 runs (68 atoms): 137 to 204 s each on 16 vCPUs (AMD EPYC)."]}